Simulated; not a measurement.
{"series": "N at the Σ9 (114)[1-10] symmetric tilt boundary of bcc metals", "what_changes": "the host", "about": "These values are gathered from the members' own records, and the series may have further members that aren't given here. A pair of members is compared in the methods that have both. The methods disagree on it if two put it in opposite orders, each by more than any stated margin, and it's otherwise too close to tell if one is within that margin. Signs are counted likewise. A percentage is null where the mean size is within the margin. Agreement between methods doesn't show that they're right.", "quantities": [{"quantity": "segregation energy, in eV: the guest's lowest form at the boundary less its lowest in the bulk, so negative where it's bound", "methods_and_checks": ["r²SCAN relaxations, from a learned potential's search, with the other methods as single points on those structures, scaled to their own lattices. They're at 0 K, with one guest in a small periodic cell. In our tests on 14 cases in metals, twice the area moved the lowest segregation energy by 0.04 eV on average (6% of the mean size, and at most 0.20 eV), and the change in the work of separation by 0.05 eV on average (5% of the mean size, and at most 0.39 eV). Harder searches on other potentials found a form over 0.05 eV lower, in the bulk or at the boundary, in none of 40 random cases, and on the faces in 1 of 40. This sort missed its lab check, of segregation energies in metals. Differences between guests' enthalpies in one metal were off by 0.43 eV, or 139% of their measured size. The median of three of our higher-energy boundaries stood for a polycrystal. Ours is the lowest site's energy at 0 K, while a measurement is made hot, and averages over many sites."], "members": [{"member": "Mo", "r²SCAN": -2.25, "PBEsol": -2.26, "RPBE": -2.02}, {"member": "W", "r²SCAN": -2.61, "PBEsol": -2.53, "RPBE": -2.42}], "agreement": {"margin": 0.05, "all methods": {"on_each_member's_sign": {"agree": 2, "disagree": 0}, "on_each_pair's_order": {"agree": 1, "disagree": 0}}, "PBEsol against r²SCAN": {"on_each_member's_sign": {"agree": 2, "disagree": 0}, "on_each_pair's_order": {"agree": 1, "disagree": 0}, "mean_difference": 0.035, "mean_absolute_difference_as_percent_of_the_mean_size": 1.9, "mean_absolute_difference_in_changes_between_members_as_percent_of_their_mean_size": 25.0}, "RPBE against r²SCAN": {"on_each_member's_sign": {"agree": 2, "disagree": 0}, "on_each_pair's_order": {"agree": 1, "disagree": 0}, "mean_difference": 0.21, "mean_absolute_difference_as_percent_of_the_mean_size": 8.6, "mean_absolute_difference_in_changes_between_members_as_percent_of_their_mean_size": 11.1}}}, {"quantity": "change in the ideal work of separation, in eV for each guest, when the boundary is parted into two free faces, with the guest in its lowest form on or just under either face", "methods_and_checks": ["r²SCAN relaxations, from a learned potential's search, with the other methods as single points on those structures, scaled to their own lattices. They're at 0 K, with one guest in a small periodic cell. In our tests on 14 cases in metals, twice the area moved the lowest segregation energy by 0.04 eV on average (6% of the mean size, and at most 0.20 eV), and the change in the work of separation by 0.05 eV on average (5% of the mean size, and at most 0.39 eV). Harder searches on other potentials found a form over 0.05 eV lower, in the bulk or at the boundary, in none of 40 random cases, and on the faces in 1 of 40. This sort passed its lab check, of the sign of a guest's effect on cohesion in metals. Most of those measurements are loose, and the size of the change is unchecked."], "members": [{"member": "Mo", "r²SCAN": -0.67, "PBEsol": -0.51, "RPBE": -0.78}, {"member": "W", "r²SCAN": -1.38, "PBEsol": -1.24, "RPBE": -1.37}], "agreement": {"margin": 0.05, "all methods": {"on_each_member's_sign": {"agree": 2, "disagree": 0}, "on_each_pair's_order": {"agree": 1, "disagree": 0}}, "PBEsol against r²SCAN": {"on_each_member's_sign": {"agree": 2, "disagree": 0}, "on_each_pair's_order": {"agree": 1, "disagree": 0}, "mean_difference": 0.15, "mean_absolute_difference_as_percent_of_the_mean_size": 14.6, "mean_absolute_difference_in_changes_between_members_as_percent_of_their_mean_size": 2.8}, "RPBE against r²SCAN": {"on_each_member's_sign": {"agree": 2, "disagree": 0}, "on_each_pair's_order": {"agree": 1, "disagree": 0}, "mean_difference": -0.05, "mean_absolute_difference_as_percent_of_the_mean_size": 5.9, "mean_absolute_difference_in_changes_between_members_as_percent_of_their_mean_size": 16.9}}}]}